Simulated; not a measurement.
{"material": "I4/mmm Ba₂SnO₄(001) on P4/nmm CaHCl(001)", "family": "junctions of semiconductors and insulators", "design": {"substrate": "CaHCl", "film": "Ba2SnO4", "fit": 1}, "method": "One abrupt interface between two stoichiometric slabs in vacuum, at 0 K, with the film strained to the substrate. Indices are on the axes of each space group's standard setting. Each crystal was relaxed beforehand in r²SCAN+rVV10 in VASP. The learned potential PET-MAD ranked its faces and endings, and with D3 chose the arrangement, and but for magnetic metals and some other magnets set the film's thinning and inner displacements and each slab's far face, which DFT holds as they are. r²SCAN+rVV10 in our DFT code (PAW, 480 eV, dipole correction) relaxed up to 6 Å on each side of the interface, and the same atoms of each slab alone, for up to three pairs of endings. The values are those of the pair with the highest work of separation less the cost of its two cuts, which is the potential's less what the bare slabs gain in DFT. Band edges are those of the unstrained bulk crystals in HSE06, plus any spin–orbit shift from r²SCAN in VASP, lined up by the atoms' potentials in each slab's middle, and followed to the interface along any field there.", "check_against_measurements": {"summary": "The valence offsets were compared with published measurements on 103 pairs, whatever face was measured, and the conduction offsets on 40, many of them derived from measured gaps. They were 0.91 and 0.93 eV off (root mean square). Half of the valence offsets were within 0.38 eV, but 19 missed by over 1 eV, and the worst by 3.9 eV. Sorted afterwards, those with a face that is said to be made neutral by a partly filled plane, or with a warning of a field, did no better than predicting no change, and those with a gap of over 6 eV were about 1.2 eV off. The work and the dipole are unchecked. About a fifth of the library was added after this comparison: most of its magnets, ordered alloys and semimetals, every crystal of over 24 atoms, and those with Pr, Nd or a noble gas.", "properties": {"valence offset": {"bar": "missed, with a mean error in a change of 0.92 eV, against a bar of 0.35 and 1.76 for predicting no change", "least_change_taken_as_resolved": "0.95 eV"}, "conduction offset": {"bar": "missed, with a mean error in a change of 0.70 eV, against a bar of 0.35 and 1.42 for predicting no change", "least_change_taken_as_resolved": "0.95 eV"}}}, "known_limit": "Our DFT code often warns that a k-mesh, which is shifted off Γ, lacks the crystal's symmetry. For 107 bulk crystals with that warning, the HSE06 gaps were within 0.1 eV of VASP's. Its effect on the slabs is untested.", "warnings": ["Nothing tests how far the two crystals would react in time, or whether this interface could be grown. Other faces, endings or oxygen contents can give very different values."], "substrate": {"formula": "CaHCl", "space_group": "P4/nmm", "lattice_lengths_A": [3.808, 3.808, 6.808], "face": "(001)", "cells_in_the_ending": 1, "outer_planes_before_relaxing": "Cl, Ca at 1.1 Å, H₂ at 2.4 Å", "on_the_relaxed_bare_face": "each element's outermost atom lies at a depth of 0.0 Å for Cl, 1.1 Å for Ca and 2.5 Å for H", "hse06_gap_eV": 4.92, "r2scan_rvv10_gap_without_spin_orbit_coupling_eV": 4.17, "spin_orbit_coupling_included": false, "bare_ionisation_energy_eV": 7.12, "bare_electron_affinity_eV": 2.2}, "film": {"formula": "Ba2SnO4", "space_group": "I4/mmm", "lattice_lengths_A": [4.144, 4.144, 13.277], "face": "(001)", "cells_in_the_ending": 1, "outer_planes_before_relaxing": "BaO, SnO₂ at 2.1 Å", "on_the_relaxed_bare_face": "each element's outermost atom lies at a depth of 0.0 Å for O, 0.1 Å for Ba and 2.0 Å for Sn", "note": "The lattice lengths are the unstrained crystal's, and the bare levels the strained film's.", "hse06_gap_eV": 4.42, "r2scan_rvv10_gap_without_spin_orbit_coupling_eV": 3.47, "spin_orbit_coupling_included": true, "bare_ionisation_energy_eV": 4.98, "bare_electron_affinity_eV": 0.56}, "fit": "4 cells of Ba₂SnO₄(001) on 5 of CaHCl(001), with [100] along [120], in 72.5 Å² and 174 atoms; the film is strained by +2.7% and +2.7% in the plane and −1.6% along its normal", "values": {"valence_offset_eV": 2.18, "conduction_offset_eV": 1.68, "work_of_separation_J_per_m2": 0.25, "shortest_distance_across_A": 3.28, "interface_dipole_eV": 0.04, "alignment": "staggered (type II), with the lower conduction edge in CaHCl and the higher valence edge in Ba₂SnO₄"}, "standard_errors": {}, "definitions": {"valence_offset_eV": "The film's valence edge less the substrate's.", "conduction_offset_eV": "The film's conduction edge less the substrate's.", "work_of_separation_J_per_m2": "The energy to part the interface into two relaxed slabs, with the film still strained.", "shortest_distance_across_A": "The shortest distance between an atom of the substrate and one of the film.", "interface_dipole_eV": "How far joining raises the film's levels against the substrate's, from where a common vacuum level puts them."}, "search": ["the learned potential PET-MAD, with D3's dispersion, relaxed 32 placings, and has a work of separation of 0.31 J/m² for this one", "CaHCl ends, before relaxing and in one cell of its face, in Cl, Ca at 1.1 Å, H₂ at 2.4 Å", "Ba₂SnO₄ ends, before relaxing and in one cell of its face, in BaO, SnO₂ at 2.1 Å"], "other_endings": [], "bonding": "shortest distance across 3.28 Å (Ba–Cl, the film's atom first); contacts within 1.17 times their covalent radii and 0.7 Å of both atoms' shortest: Ba–Cl 4.1 per nm² at 3.28–3.69 Å, Ba–Ca 1.4 per nm² at 4.43 Å", "structure": {"cell_A": [[3.808, 7.615, 0.0], [-7.615, 3.808, 0.0], [0.0, 0.0, 51.84]], "symbols": "Cl Ca H H Ca Cl Cl Ca H H Ca Cl Cl Ca H H Ca Cl Cl Ca H H Ca Cl Cl Ca H H Ca Cl Cl Ca H H Ca Cl Cl Ca H H Ca Cl Cl Ca H H Ca Cl Cl Ca H H Ca Cl Cl Ca H H Ca Cl Cl Ca H H Ca Cl Cl Ca H H Ca Cl Cl Ca H H Ca Cl Cl Ca H H Ca Cl Cl Ca H H Ca Cl O Ba Sn O O Ba O O Ba Sn O O Ba O O Ba Sn O O Ba O O Ba Sn O O Ba O O Ba Sn O O Ba O O Ba Sn O O Ba O O Ba Sn O O Ba O O Ba Sn O O Ba O O Ba Sn O O Ba O O Ba Sn O O Ba O O Ba Sn O O Ba O O Ba Sn O O Ba O", "substrate_atoms": 90, "positions_from_the_learned_potential_A": [[-1.9, 3.81, 6.58], [-3.81, 5.71, 7.73], [-3.81, 3.81, 9.04], [-1.91, 5.71, 9.04], [-1.91, 3.81, 10.35], [-3.81, 5.71, 11.41], [-1.9, 3.81, 13.45], [-3.81, 5.71, 14.51], [-3.81, 3.81, 15.83], [-1.9, 5.71, 15.83], [-1.9, 3.81, 17.15], [-3.81, 5.71, 18.21], [-1.9, 3.81, 20.26], [-3.8, 5.73, 21.29], [-3.8, 3.82, 22.6], [-1.91, 5.72, 22.65], [-1.92, 3.81, 23.93], [-3.87, 5.73, 25.06], [-1.9, 7.62, 6.58], [-3.81, 9.52, 7.73], [-3.81, 7.62, 9.04], [-1.91, 9.52, 9.04], [-1.91, 7.62, 10.35], [-3.81, 9.52, 11.41], [-1.9, 7.62, 13.45], [-3.81, 9.52, 14.51], [-3.81, 7.62, 15.83], [-1.9, 9.52, 15.83], [-1.9, 7.62, 17.15], [-3.81, 9.52, 18.21], [-1.9, 7.62, 20.26], [-3.82, 9.51, 21.29], [-3.81, 7.62, 22.63], [-1.9, 9.51, 22.61], [-1.9, 7.63, 23.95], [-3.76, 9.49, 25.07], [-5.71, 3.81, 6.58], [0.0, 1.91, 7.73], [-0.0, 0.0, 9.04], [-5.71, 5.71, 9.04], [-5.71, 3.81, 10.35], [0.0, 1.9, 11.41], [-5.71, 3.81, 13.45], [0.0, 1.9, 14.51], [0.0, 0.0, 15.83], [-5.71, 5.71, 15.83], [-5.71, 3.81, 17.15], [0.0, 1.9, 18.21], [-5.71, 3.81, 20.26], [-0.01, 1.91, 21.29], [3.79, 7.61, 22.61], [-5.72, 5.72, 22.6], [-5.71, 3.81, 23.81], [-0.01, 1.85, 25.06], [1.91, 3.81, 6.58], [0.0, 5.71, 7.73], [-0.0, 3.81, 9.04], [1.9, 5.71, 9.04], [1.9, 3.81, 10.35], [-0.0, 5.71, 11.41], [1.9, 3.81, 13.45], [-0.0, 5.71, 14.51], [0.0, 3.81, 15.83], [1.9, 5.71, 15.83], [1.9, 3.81, 17.15], [-0.0, 5.71, 18.21], [1.9, 3.81, 20.26], [0.0, 5.72, 21.31], [-0.01, 3.81, 22.64], [1.9, 5.71, 22.65], [-5.71, 7.6, 23.94], [-0.0, 5.71, 25.06], [1.91, 7.62, 6.58], [-3.81, 1.91, 7.73], [-0.0, 7.62, 9.04], [-1.91, 1.91, 9.04], [1.9, 7.62, 10.35], [0.0, 9.52, 11.41], [1.9, 7.62, 13.45], [0.0, 9.52, 14.51], [0.0, 7.62, 15.83], [-1.9, 1.9, 15.83], [1.9, 7.62, 17.15], [0.0, 9.52, 18.21], [1.9, 7.62, 20.26], [0.01, 9.51, 21.29], [0.01, 7.62, 22.66], [-1.9, 1.9, 22.63], [1.92, 7.62, 23.96], [-3.77, 1.96, 25.06], [-1.02, 8.67, 45.26], [-1.97, 2.01, 45.13], [-1.02, 8.67, 43.25], [0.88, 7.72, 43.24], [-3.88, 2.96, 43.24], [-1.98, 2.01, 41.35], [-1.02, 8.67, 41.2], [-1.98, 2.0, 38.77], [-1.02, 8.67, 38.62], [-1.98, 2.0, 36.73], [-3.88, 2.96, 36.73], [0.88, 7.71, 36.73], [0.88, 2.96, 34.83], [-1.98, 2.0, 34.68], [-1.03, 8.71, 32.26], [-1.99, 2.0, 32.09], [-1.04, 8.66, 30.21], [0.87, 7.72, 30.24], [-3.89, 2.94, 30.15], [-1.95, 1.99, 28.31], [0.87, 2.92, 28.2], [-2.93, 4.86, 45.26], [-0.07, 5.82, 45.13], [-2.93, 4.86, 43.25], [-1.03, 3.91, 43.24], [-1.98, 6.77, 43.24], [-0.08, 5.81, 41.35], [-2.93, 4.86, 41.2], [-0.07, 5.81, 38.77], [-2.93, 4.86, 38.62], [-0.07, 5.81, 36.73], [-1.98, 6.76, 36.73], [-1.02, 3.91, 36.73], [2.78, 6.76, 34.83], [-0.07, 5.81, 34.68], [-2.96, 4.8, 32.26], [-0.06, 5.81, 32.1], [-2.92, 4.85, 30.21], [-1.02, 3.89, 30.26], [-1.99, 6.75, 30.3], [-0.11, 5.81, 28.35], [2.78, 6.86, 28.19], [2.78, 6.76, 45.26], [-5.78, 3.91, 45.13], [2.78, 6.77, 43.25], [-2.93, 9.62, 43.24], [-0.07, 1.05, 43.24], [-5.79, 3.91, 41.35], [2.78, 6.77, 41.2], [-5.78, 3.91, 38.77], [2.78, 6.76, 38.62], [-5.78, 3.91, 36.73], [-0.07, 1.05, 36.73], [-2.93, 9.62, 36.73], [-2.93, 4.86, 34.83], [-5.78, 3.91, 34.68], [2.77, 6.75, 32.26], [-5.78, 3.91, 32.1], [2.77, 6.77, 30.21], [-2.94, 9.62, 30.21], [-0.06, 1.06, 30.26], [-5.83, 3.94, 28.35], [-2.83, 4.87, 28.2], [0.88, 2.96, 45.26], [-3.88, 7.72, 45.13], [0.88, 2.96, 43.25], [-4.83, 5.81, 43.24], [1.83, 4.86, 43.24], [-3.88, 7.72, 41.35], [0.88, 2.96, 41.2], [-3.88, 7.71, 38.77], [0.88, 2.96, 38.62], [-3.88, 7.72, 36.73], [1.83, 4.86, 36.73], [-4.83, 5.81, 36.73], [-1.02, 8.67, 34.83], [-3.88, 7.71, 34.68], [0.93, 2.98, 32.26], [-3.89, 7.72, 32.09], [0.89, 2.96, 30.21], [-4.82, 5.8, 30.2], [1.84, 4.87, 30.19], [-3.84, 7.71, 28.31], [-1.1, 8.55, 28.2]], "relaxed_positions_A": [[-1.9, 3.81, 6.58], [-3.81, 5.71, 7.73], [-3.81, 3.81, 9.04], [-1.91, 5.71, 9.04], [-1.91, 3.81, 10.35], [-3.81, 5.71, 11.41], [-1.9, 3.81, 13.45], [-3.81, 5.71, 14.51], [-3.81, 3.81, 15.83], [-1.9, 5.71, 15.83], [-1.9, 3.81, 17.15], [-3.81, 5.71, 18.21], [-1.9, 3.81, 20.26], [-3.81, 5.72, 21.31], [-3.8, 3.82, 22.62], [-1.91, 5.72, 22.65], [-1.92, 3.81, 23.94], [-3.87, 5.75, 25.08], [-1.9, 7.62, 6.58], [-3.81, 9.52, 7.73], [-3.81, 7.62, 9.04], [-1.91, 9.52, 9.04], [-1.91, 7.62, 10.35], [-3.81, 9.52, 11.41], [-1.9, 7.62, 13.45], [-3.81, 9.52, 14.51], [-3.81, 7.62, 15.83], [-1.9, 9.52, 15.83], [-1.9, 7.62, 17.15], [-3.81, 9.52, 18.21], [-1.9, 7.62, 20.26], [-3.81, 9.51, 21.31], [-3.81, 7.62, 22.63], [-1.89, 9.52, 22.63], [-1.9, 7.63, 23.95], [-3.76, 9.49, 25.1], [-5.71, 3.81, 6.58], [0.0, 1.91, 7.73], [-0.0, 0.0, 9.04], [-5.71, 5.71, 9.04], [-5.71, 3.81, 10.35], [0.0, 1.9, 11.41], [-5.71, 3.81, 13.45], [0.0, 1.9, 14.51], [0.0, 0.0, 15.83], [-5.71, 5.71, 15.83], [-5.71, 3.81, 17.15], [0.0, 1.9, 18.21], [-5.71, 3.81, 20.26], [-0.01, 1.91, 21.31], [3.8, 7.6, 22.63], [-5.72, 5.71, 22.62], [-5.71, 3.81, 23.88], [-0.03, 1.85, 25.09], [1.91, 3.81, 6.58], [0.0, 5.71, 7.73], [-0.0, 3.81, 9.04], [1.9, 5.71, 9.04], [1.9, 3.81, 10.35], [0.0, 5.71, 11.41], [1.9, 3.81, 13.45], [0.0, 5.71, 14.51], [0.0, 3.81, 15.83], [1.9, 5.71, 15.83], [1.9, 3.81, 17.15], [0.0, 5.71, 18.21], [1.9, 3.81, 20.26], [0.0, 5.71, 21.33], [-0.01, 3.81, 22.64], [1.91, 5.71, 22.65], [-5.72, 7.6, 23.94], [-0.01, 5.71, 25.06], [1.91, 7.62, 6.58], [-3.81, 1.91, 7.73], [-0.0, 7.62, 9.04], [-1.91, 1.91, 9.04], [1.9, 7.62, 10.35], [0.0, 9.52, 11.41], [1.9, 7.62, 13.45], [0.0, 9.52, 14.51], [0.0, 7.62, 15.83], [-1.9, 1.9, 15.83], [1.9, 7.62, 17.15], [0.0, 9.52, 18.21], [1.9, 7.62, 20.26], [0.01, 9.52, 21.31], [0.01, 7.62, 22.65], [-1.9, 1.9, 22.63], [1.92, 7.62, 23.96], [-3.77, 1.96, 25.09], [-1.03, 8.66, 45.24], [-1.98, 2.0, 45.11], [-1.03, 8.67, 43.22], [0.88, 7.71, 43.22], [-3.88, 2.95, 43.22], [-1.98, 2.0, 41.33], [-1.02, 8.67, 41.18], [-1.98, 2.0, 38.75], [-1.02, 8.66, 38.6], [-1.98, 2.0, 36.71], [-3.88, 2.95, 36.71], [0.88, 7.71, 36.71], [0.88, 2.95, 34.81], [-1.98, 2.0, 34.66], [-1.02, 8.71, 32.22], [-1.99, 2.0, 32.07], [-1.03, 8.66, 30.17], [0.87, 7.72, 30.2], [-3.89, 2.94, 30.11], [-1.94, 1.99, 28.3], [0.87, 2.92, 28.16], [-2.93, 4.86, 45.24], [-0.07, 5.81, 45.11], [-2.93, 4.86, 43.22], [-1.03, 3.9, 43.22], [-1.98, 6.76, 43.22], [-0.08, 5.81, 41.33], [-2.93, 4.86, 41.18], [-0.07, 5.81, 38.75], [-2.93, 4.86, 38.6], [-0.07, 5.81, 36.71], [-1.98, 6.76, 36.71], [-1.02, 3.9, 36.71], [2.78, 6.76, 34.81], [-0.07, 5.81, 34.66], [-2.96, 4.8, 32.22], [-0.06, 5.8, 32.08], [-2.93, 4.84, 30.18], [-1.02, 3.89, 30.21], [-1.99, 6.75, 30.25], [-0.1, 5.81, 28.34], [2.79, 6.86, 28.16], [2.78, 6.76, 45.24], [-5.78, 3.91, 45.11], [2.78, 6.76, 43.22], [-2.93, 9.62, 43.22], [-0.07, 1.05, 43.22], [-5.79, 3.9, 41.33], [2.78, 6.76, 41.18], [-5.78, 3.9, 38.75], [2.78, 6.76, 38.6], [-5.78, 3.9, 36.71], [-0.07, 1.05, 36.71], [-2.93, 9.61, 36.71], [-2.93, 4.86, 34.81], [-5.78, 3.9, 34.66], [2.77, 6.74, 32.22], [-5.77, 3.9, 32.07], [2.78, 6.77, 30.17], [-2.94, 9.63, 30.17], [-0.06, 1.05, 30.21], [-5.83, 3.93, 28.31], [-2.85, 4.88, 28.17], [0.88, 2.95, 45.24], [-3.88, 7.72, 45.11], [0.88, 2.95, 43.22], [-4.83, 5.81, 43.22], [1.83, 4.86, 43.22], [-3.88, 7.71, 41.33], [0.88, 2.95, 41.18], [-3.88, 7.71, 38.75], [0.88, 2.95, 38.6], [-3.88, 7.71, 36.71], [1.83, 4.86, 36.71], [-4.83, 5.81, 36.71], [-1.02, 8.66, 34.81], [-3.88, 7.71, 34.66], [0.92, 2.98, 32.22], [-3.89, 7.72, 32.07], [0.89, 2.96, 30.18], [-4.83, 5.8, 30.16], [1.84, 4.86, 30.15], [-3.84, 7.7, 28.3], [-1.1, 8.56, 28.16]], "largest_force_eV_per_A": 0.056}, "run_times": ["structure search with the learned potential PET-MAD and D3 (174 atoms): 323 s on 16 vCPUs (AMD EPYC).", "r²SCAN+rVV10 potentials and edges of a bulk crystal in our DFT code, 2 runs (6 to 7 atoms): 4 to 5 s each on 16 vCPUs (AMD EPYC).", "HSE06 band edges of a bulk crystal in our DFT code, 2 runs (6 to 7 atoms): 6 to 8 s each on 16 vCPUs (AMD EPYC, Intel Xeon).", "r²SCAN+rVV10 relaxation of a slab in our DFT code, 3 runs (84 to 174 atoms): 31 to 253 s each on 16 vCPUs (Intel Xeon).", "r²SCAN+rVV10 single point of a slab in our DFT code, 3 runs (84 to 174 atoms): 83 to 597 s each on 16 vCPUs (Intel Xeon)."]}